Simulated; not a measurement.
{"series": "Adsorption of OHx on α-cristobalite SiO₂(101) with 4.9 Cl per nm²", "what_changes": "the number of H", "about": "These values are gathered from the members' own records, and the series may have further members that aren't given here. A pair of members is compared in the methods that have both. The methods disagree on it if two put it in opposite orders, each by more than any stated margin, and it's otherwise too close to tell if one is within that margin. Signs are counted likewise. A percentage is null where the mean size is within the margin. Agreement between methods doesn't show that they're right.", "quantities": [{"quantity": "adsorption energy, in eV", "methods_and_checks": ["Plane-wave PAW DFT, with one adsorbate in a periodic slab's cell. A learned potential proposed the poses, r²SCAN+rVV10 relaxed the best, and the other functionals took its lowest structure, which they relaxed again on metals and left as it was elsewhere, so another form may be lower in them. Each value is for the lowest structure found in which the adsorbate stays whole, counted from the clean slab and the free adsorbate, and is negative for binding. A member that reacted in every start, or in effect in its lowest structure, is missing. Reactions weren't searched for and no barrier was calculated, so a member with no remark on a lower product may be only metastable too. Members can also differ in their cell, as each one's coverage shows, and unlike surfaces in their slab's thickness and in how fully they're ended."], "members": [{"member": "O", "note": "0.6 per nm²; O bonded to the surface's Si at 1.65 Å, with 1 Si–O bond of the slab opened, reaching below the outermost atoms; the search also met a lower product of a reaction, at -2.68 eV in r²SCAN+rVV10; its class is unchecked against measurements", "r²SCAN+rVV10": -0.9, "rev-vdW-DF2": -1.28, "RPBE-D3": -0.89, "HSE06-D3": -0.66, "ωB97M-V": -0.77}, {"member": "OH", "note": "0.6 per nm²; O bonded to the surface's Si at 1.80 Å; the search also met a lower product of a reaction, at -1.31 eV in r²SCAN+rVV10; its class is unchecked against measurements", "r²SCAN+rVV10": -0.44, "rev-vdW-DF2": -0.66, "RPBE-D3": -0.34, "HSE06-D3": -0.21, "ωB97M-V": -0.14}, {"member": "H2O", "note": "0.6 per nm²; no bond to the surface; its class is unchecked against measurements", "r²SCAN+rVV10": -0.29, "rev-vdW-DF2": -0.2, "RPBE-D3": -0.15, "HSE06-D3": -0.21, "ωB97M-V": -0.29}], "agreement": {"margin": 0.05, "all methods": {"on_each_member's_sign": {"agree": 3, "disagree": 0}, "on_each_pair's_order": {"agree": 2, "disagree": 1}}, "rev-vdW-DF2 against r²SCAN+rVV10": {"on_each_member's_sign": {"agree": 3, "disagree": 0}, "on_each_pair's_order": {"agree": 3, "disagree": 0}, "mean_difference": -0.17, "mean_absolute_difference_as_percent_of_the_mean_size": 42.3, "mean_absolute_difference_in_changes_between_members_as_percent_of_their_mean_size": 77.0}, "RPBE-D3 against r²SCAN+rVV10": {"on_each_member's_sign": {"agree": 3, "disagree": 0}, "on_each_pair's_order": {"agree": 3, "disagree": 0}, "mean_difference": 0.0833, "mean_absolute_difference_as_percent_of_the_mean_size": 15.3, "mean_absolute_difference_in_changes_between_members_as_percent_of_their_mean_size": 21.3}, "HSE06-D3 against r²SCAN+rVV10": {"on_each_member's_sign": {"agree": 3, "disagree": 0}, "on_each_pair's_order": {"agree": 2, "disagree": 0, "too_close_to_tell": 1}, "mean_difference": 0.183, "mean_absolute_difference_as_percent_of_the_mean_size": 33.7, "mean_absolute_difference_in_changes_between_members_as_percent_of_their_mean_size": 26.2}, "ωB97M-V against r²SCAN+rVV10": {"on_each_member's_sign": {"agree": 3, "disagree": 0}, "on_each_pair's_order": {"agree": 2, "disagree": 1}, "mean_difference": 0.143, "mean_absolute_difference_as_percent_of_the_mean_size": 26.4, "mean_absolute_difference_in_changes_between_members_as_percent_of_their_mean_size": 49.2}}}]}